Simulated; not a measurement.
{"formula": "LiCmP4O12", "space_group": "C2/c", "property": "Bader charges", "method": {"name": "r²SCAN, with Bader's analysis of the density", "program": "our DFT code", "known_error": "In our tests on over 100 crystals, our DFT code's and VASP's mean charges of an element differed by 0.01 e in the median, and by about 0.3 e at most, in perchlorates, where our DFT code's match a calculation with all the electrons."}, "notes": ["Sites are numbered by element in the order of the structure's list, and are given only where an element's atoms differ by 0.05 e or more.", "A Bader charge is not an oxidation state: in a salt it's usually smaller, and in an alloy it also counts how the atoms share the space.", "Our own script averages the atoms' charges, and gives any maximum of the density on a bond between two like atoms of a non-metal or metalloid to those atoms.", "The values leave out spin–orbit coupling.", "The remaining notes are on the crystal's structure and ground state.", "Rough estimates, from structures that learned potentials relaxed, put some other structures of this formula higher, and DFT didn't calculate them.", "Nearly all the compounds of Cm from which the hull is built are copies of like elements' compounds, so a missing competing phase is likelier than usual.", "The gap in r²SCAN is typically 20 to 30% too narrow, by our tests.", "With spin–orbit coupling a gap in r²SCAN is usually too narrow, so it needn't be nearer the real one than the gap without.", "r²SCAN can choose the wrong magnetic order, or give one to a crystal that really has none."], "caution": "The crystal's structure or ground state is in some doubt; see the notes after the results.", "structure": {"cell": {"a": 16.47, "b": 7.062, "c": 9.761, "beta": 126.41}, "sites": [["Li", "4e", 0, 0.2029, 0.25], ["Cm", "4e", 0, 0.7006, 0.25], ["P", "8f", 0.1384, 0.0567, 0.6132], ["P", "8f", 0.1482, 0.3436, 0.1994], ["O", "8f", 0.0653, 0.0063, 0.4285], ["O", "8f", 0.073, 0.4044, 0.2291], ["O", "8f", 0.1147, 0.2199, 0.6803], ["O", "8f", 0.1303, 0.3863, 0.0345], ["O", "8f", 0.1593, 0.1194, 0.2319], ["O", "8f", 0.2442, 0.0849, 0.6433]], "relaxed_in": "r²SCAN", "starting_structure": "a guess, made by putting other elements into another crystal's structure, with its cell estimated from like compounds, by learned potentials and a fit to DFT's volumes"}, "values": {"mean_charges_e": {"Li": 0.91, "Cm": 2.34, "P": 3.88, "O": -1.57}, "charges_of_unlike_sites_e": {"O1": -1.57, "O2": -1.55, "O3": -1.53, "O4": -1.53, "O5": -1.61, "O6": -1.6}, "mean_basin_volumes_Å3": {"Li": 3.1, "Cm": 16.8, "P": 2.8, "O": 16.2}}, "ground_state": {"method": "r²SCAN", "program": "our DFT code", "energy_above_hull_meV_per_atom": 0, "magnetic_order": "ferromagnetic", "kind_of_order_is_decided_in_this_method": false}, "notes_on_the_results": {"notes": ["The remaining notes are on the crystal's structure and ground state.", "The magnetic order is undecided, since the lowest states are too close to rank with confidence.", "The gap depends on the order: in r²SCAN and on the same k-points, another state, with opposed spins and no net moment, has a gap that is 0.05 eV wider."]}, "run_times": {"this_property": ["Our DFT code, r²SCAN single point with Bader charges (36 atoms, 96 k-points, spin-polarised): 69 s on 16 vCPUs (Intel Xeon)."]}}